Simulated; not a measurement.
{"formula": "Ti4V3Ni5", "space_group": "Amm2", "property": "plasma frequency and Fermi velocity", "method": {"name": "r²SCAN", "program": "The DFT code and BoltzTraP2 26.3.1", "known_error": "In our tests on 28 metals, its plasma frequencies missed the measured ones by 13% in the median and were mostly too high, most of all in the magnets Fe and FeSn, at 1.7 and 2.6 times the measured."}, "notes": ["BoltzTraP2 interpolated the bands from 780 irreducible k-points. The sums over the Fermi surface are at 300 K, without spin–orbit coupling. The plasma frequency is Drude's, unscreened. All electrons are taken to have one mean free path λ, which isn't calculated. Correlations that make electrons heavier are left out.", "These are the figures of the magnetic order that is given, and can change much with that order.", "The remaining notes are on the crystal's structure and ground state.", "r²SCAN can give a metal moments that are too large, or that the real one lacks, and can choose the wrong order."], "caution": "The crystal's structure or ground state is in some doubt; see the notes after the results.", "structure": {"cell": {"a": 7.791, "b": 4.839, "c": 8.419}, "sites": [["Ti", "4c", 0.1886, 0, 0], ["Ti", "4c", 0.3224, 0, 0.3349], ["V", "2a", 0, 0, 0.4713], ["V", "4c", 0.2519, 0, 0.6617], ["Ni", "2b", 0.5, 0, 0.8352], ["Ni", "4d", 0, 0.2469, 0.2364], ["Ni", "4e", 0.5, 0.243, 0.0794]], "relaxed_in": "r²SCAN", "starting_structure": "a guess, made by putting other elements into another crystal's structure, and relaxing or resizing it with learned potentials"}, "values": {"plasma_frequency_eV": 1.84, "rms_fermi_velocity_1e5_m_per_s": 1.31, "resistivity_times_mean_free_path_1e-16_ohm_m2": 20.8, "lowest_plasma_frequency_eV": 1.42, "highest_plasma_frequency_eV": 2.12, "resistivity_times_mean_free_path_along_best_axis_1e-16_ohm_m2": 15.5, "resistivity_times_mean_free_path_along_worst_axis_1e-16_ohm_m2": 34.0}, "ground_state": {"method": "r²SCAN", "program": "dft", "energy_above_hull_meV_per_atom": 43, "magnetic_order": "antiferromagnetic", "kind_of_order_is_decided_in_this_method": false}, "notes_on_the_results": {"notes": ["The plasma frequency is 2.12 eV along b, 1.91 along a and 1.42 along c, with a root mean square of 1.84. On their own k-mesh, these sums have 0.99 states per eV and atom at the Fermi level.", "The resistivity times λ is 15.5 × 10⁻¹⁶ Ω m² along b, 19.8 along a and 34.0 along c, with a harmonic mean of 20.8.", "The remaining notes are on the crystal's structure and ground state.", "The magnetic order is undecided, since the lowest states are too close to rank with confidence."]}, "run_times": {"this_property": ["r²SCAN single point with band energies, 14 runs (24 atoms, 300 k-points, spin-polarised): from 75 s (bands at 52 k-points) to 4.4 min (bands at 156 k-points) on 16 vCPUs, summing to 38 min.", "BoltzTraP2, band interpolation and Boltzmann transport, 4 runs (24 atoms, 34 bands): from 7 s (52 irreducible k-points) to 10 s (780 irreducible k-points) on 4 vCPUs (Intel Xeon), summing to 31 s.", "Together these used 10 vCPU-hours."]}}